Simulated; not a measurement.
{"material": "R-3m GeSb₂Te₄(0001) on R-3m Bi₂Se₃(0001)", "family": "junctions of semiconductors and insulators", "design": {"substrate": "Bi2Se3", "film": "GeSb2Te4", "fit": 1}, "method": "One abrupt interface between two stoichiometric slabs in vacuum, at 0 K, with the film strained to the substrate. Indices are on the axes of each space group's standard setting. Each crystal was relaxed beforehand in r²SCAN+rVV10 in VASP. The learned potential PET-MAD ranked its faces and endings, and with D3 chose the arrangement, and but for magnetic metals and some other magnets set the film's thinning and inner displacements and each slab's far face, which DFT holds as they are. r²SCAN+rVV10 in our DFT code (PAW, 480 eV, dipole correction) relaxed up to 6 Å on each side of the interface, and the same atoms of each slab alone, for up to three pairs of endings. The values are those of the pair with the highest work of separation less the cost of its two cuts, which is the potential's less what the bare slabs gain in DFT. Band edges are those of the unstrained bulk crystals in HSE06, plus any spin–orbit shift, lined up by the atoms' potentials in each slab's middle, and followed to the interface along any field there. The spin–orbit shifts of Bi₂Se₃ and GeSb₂Te₄ are HSE06's own, on that build. They're how far the whole zone's edges move, against the mean potential, when the coupling is turned on.", "check_against_measurements": {"summary": "The valence offsets were compared with published measurements on 103 pairs, whatever face was measured, and the conduction offsets on 40, many of them derived from measured gaps. They were 0.91 and 0.93 eV off (root mean square). Half of the valence offsets were within 0.38 eV, but 19 missed by over 1 eV, and the worst by 3.9 eV. Sorted afterwards, those with a face that is said to be made neutral by a partly filled plane, or with a warning of a field, did no better than predicting no change, and those with a gap of over 6 eV were about 1.2 eV off. The work and the dipole are unchecked. About a fifth of the library was added after this comparison: most of its magnets, ordered alloys and semimetals, every crystal of over 24 atoms, and those with Pr, Nd or a noble gas.", "properties": {"valence offset": {"bar": "missed, with a mean error in a change of 0.92 eV, against a bar of 0.35 and 1.76 for predicting no change", "least_change_taken_as_resolved": "0.95 eV"}, "conduction offset": {"bar": "missed, with a mean error in a change of 0.70 eV, against a bar of 0.35 and 1.42 for predicting no change", "least_change_taken_as_resolved": "0.95 eV"}}}, "known_limit": "Our DFT code often warns that a k-mesh, which is shifted off Γ, lacks the crystal's symmetry. For 107 bulk crystals with that warning, the HSE06 gaps were within 0.1 eV of VASP's. Its effect on the slabs is untested.", "warnings": ["GeSb₂Te₄ is a small ordered cell, which stands for a crystal whose mixed atoms are usually disordered. Its gap and band edges may differ from a random one's by a few tenths of an eV.", "Nothing tests how far the two crystals would react in time, or whether this interface could be grown. Other faces, endings or oxygen contents can give very different values."], "caution": "Some of these results are doubtful; see the notes after them.", "substrate": {"formula": "Bi2Se3", "space_group": "R-3m", "lattice_lengths_A": [4.148, 4.148, 29.205], "face": "(0001)", "cells_in_the_ending": 1, "outer_planes_before_relaxing": "Se, Bi at 1.6 Å", "on_the_relaxed_bare_face": "each element's outermost atom lies at a depth of 0.0 Å for Se and 1.5 Å for Bi", "hse06_gap_eV": null, "r2scan_rvv10_gap_without_spin_orbit_coupling_eV": 0.57, "spin_orbit_coupling_included": true, "bare_ionisation_energy_eV": null, "bare_electron_affinity_eV": null}, "film": {"formula": "GeSb2Te4", "space_group": "R-3m", "lattice_lengths_A": [4.26, 4.26, 41.25], "face": "(0001)", "cells_in_the_ending": 1, "outer_planes_before_relaxing": "Te, Sb at 1.7 Å", "on_the_relaxed_bare_face": "each element's outermost atom lies at a depth of 0.0 Å for Te, 1.7 Å for Sb and 5.5 Å for Ge", "note": "The lattice lengths are the unstrained crystal's, and the bare levels the strained film's.", "hse06_gap_eV": 0.12, "r2scan_rvv10_gap_without_spin_orbit_coupling_eV": 0.31, "spin_orbit_coupling_included": true, "bare_ionisation_energy_eV": 4.45, "bare_electron_affinity_eV": 4.33}, "fit": "1 cell of GeSb₂Te₄(0001) on 1 of Bi₂Se₃(0001), with [11-20] along [1-210], in 14.9 Å² and 29 atoms; the film is strained by −2.6% and −2.6% in the plane and +2.8% along its normal", "values": {"valence_offset_eV": null, "conduction_offset_eV": null, "work_of_separation_J_per_m2": 0.32, "shortest_distance_across_A": 3.77, "interface_dipole_eV": null, "alignment": null}, "standard_errors": {"valence_offset_eV": null, "conduction_offset_eV": null, "interface_dipole_eV": null}, "definitions": {"valence_offset_eV": "The film's valence edge less the substrate's.", "conduction_offset_eV": "The film's conduction edge less the substrate's.", "work_of_separation_J_per_m2": "The energy to part the interface into two relaxed slabs, with the film still strained.", "shortest_distance_across_A": "The shortest distance between an atom of the substrate and one of the film.", "interface_dipole_eV": "How far joining raises the film's levels against the substrate's, from where a common vacuum level puts them.", "standard_errors": "Rough allowances for tied endings, a field in a slab, charge in r²SCAN's bands or a semimetal's gap on the k-mesh. They aren't statistical, and leave out the method's own error."}, "search": ["the learned potential PET-MAD, with D3's dispersion, relaxed 32 placings, and has a work of separation of 0.35 J/m² for this one", "Bi₂Se₃ ends, before relaxing and in one cell of its face, in Se, Bi at 1.6 Å", "GeSb₂Te₄ ends, before relaxing and in one cell of its face, in Te, Sb at 1.7 Å"], "other_endings": [], "bonding": "shortest distance across 3.77 Å (Te–Se, the film's atom first); contacts within 1.17 times their covalent radii and 0.7 Å of both atoms' shortest: none", "structure": {"cell_A": [[4.148, 0.0, 0.0], [-2.074, 3.592, 0.0], [0.0, 0.0, 69.12]], "symbols": "Se Bi Se Bi Se Se Bi Se Bi Se Se Bi Se Bi Se Te Sb Te Ge Te Sb Te Te Sb Te Ge Te Sb Te", "substrate_atoms": 15, "positions_from_the_learned_potential_A": [[0.01, 0.01, 7.33], [2.08, 1.2, 8.86], [0.01, 2.4, 10.8], [-0.0, 0.0, 12.72], [2.07, 1.2, 14.28], [-0.0, 2.39, 17.03], [-0.0, 0.0, 18.58], [2.07, 1.2, 20.52], [-0.0, 2.39, 22.46], [0.0, 0.0, 24.01], [2.07, 1.2, 26.76], [-0.0, 2.39, 28.32], [2.07, 3.59, 30.27], [2.07, 1.19, 32.17], [-0.0, 2.39, 33.72], [2.09, 1.19, 61.79], [-2.05, 3.58, 60.05], [0.01, 2.39, 57.98], [2.09, 1.18, 56.28], [-2.06, 3.58, 54.55], [0.01, 2.38, 52.49], [2.09, 1.19, 50.74], [-2.06, 3.58, 47.69], [0.01, 2.38, 45.94], [2.09, 1.19, 43.88], [-2.06, 3.58, 42.15], [0.02, 2.39, 40.47], [2.09, 1.19, 38.38], [-2.06, 3.59, 36.65]], "relaxed_positions_A": [[0.01, 0.01, 7.33], [2.08, 1.2, 8.86], [0.01, 2.4, 10.8], [0.0, 0.0, 12.72], [2.07, 1.2, 14.28], [0.0, 2.39, 17.03], [0.0, 0.0, 18.58], [2.07, 1.2, 20.52], [0.0, 2.39, 22.46], [0.0, 0.0, 24.01], [2.07, 1.2, 26.76], [0.0, 2.39, 28.32], [2.07, 3.59, 30.25], [2.07, 1.2, 32.17], [-0.0, 2.39, 33.73], [2.09, 1.19, 61.81], [-2.06, 3.59, 60.06], [0.01, 2.39, 58.0], [2.09, 1.19, 56.3], [-2.06, 3.59, 54.57], [0.01, 2.39, 52.51], [2.09, 1.19, 50.76], [-2.06, 3.59, 47.7], [0.01, 2.39, 45.95], [2.09, 1.19, 43.89], [-2.06, 3.58, 42.16], [0.02, 2.39, 40.46], [2.09, 1.19, 38.39], [-2.06, 3.58, 36.65]], "largest_force_eV_per_A": 0.024}, "notes_on_the_results": {"warnings": ["Over the whole zone, and with spin–orbit coupling, HSE06 leaves Bi₂Se₃ next to no gap, so it has no band edges to line up.", "Spin–orbit coupling may close or invert GeSb₂Te₄'s gap, so its edges may be out by a few tenths of an eV.", "The comparison with measurements had no search of the whole zone, and took every spin–orbit shift from r²SCAN, so it doesn't test how the edges of GeSb₂Te₄ are found here."], "why_null": "Values of valence_offset_eV, conduction_offset_eV, interface_dipole_eV, alignment, hse06_gap_eV, bare_ionisation_energy_eV and bare_electron_affinity_eV that aren't known to be sound are left out."}, "run_times": ["structure search with the learned potential PET-MAD and D3 (29 atoms): 49 s on 16 vCPUs (AMD EPYC).", "r²SCAN+rVV10 potentials and edges of a bulk crystal in our DFT code, 2 runs (5 to 7 atoms): 10 to 18 s each on 16 vCPUs (Intel Xeon).", "HSE06 band edges of a bulk crystal in our DFT code, 2 runs (5 to 7 atoms): 9 to 31 s each on 16 vCPUs (AMD EPYC).", "r²SCAN+rVV10 relaxation of a slab in our DFT code, 3 runs (14 to 29 atoms): 33 to 105 s each on 16 vCPUs (Intel Xeon).", "r²SCAN+rVV10 single point of a slab in our DFT code, 3 runs (14 to 29 atoms): 9 to 99 s each on 16 vCPUs (AMD EPYC, Intel Xeon).", "HSE06 band edges of Bi₂Se₃, at listed points and over the zone, in our DFT code (5 atoms): 15 s on 16 vCPUs (AMD EPYC).", "HSE06 band edges of Bi₂Se₃ over the zone, without and with spin–orbit coupling, each started from r²SCAN, in our DFT code (5 atoms): 351 s on 16 vCPUs (Intel Xeon).", "HSE06 band edges of GeSb₂Te₄, at listed points and over the zone, in our DFT code (7 atoms): 35 s on 16 vCPUs (Intel Xeon).", "HSE06 band edges of GeSb₂Te₄ over the zone, without and with spin–orbit coupling, each started from r²SCAN, in our DFT code (7 atoms): 131 s on 16 vCPUs (Intel Xeon)."]}